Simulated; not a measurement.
{"property": "the segregation of a surface solute to a step, and its effect on the step's energy", "crystal": "hcp Ru", "terrace": "(0001)", "step": "the A step (close-packed, with a square microfacet)", "guest": "Al", "series": ["Solutes at the A step (close-packed, with a square microfacet) on Ru(0001), by the guest", "Al as a solute at steps, by the surface and its step"], "method": "Plane-wave PAW DFT in VASP 6.6.1, in r²SCAN+rVV10, PBEsol and RPBE, with the datasets Al and Ru (made for PBE), a cutoff of 400 eV and 0.3 eV of first-order Methfessel–Paxton smearing, from which the energies are extrapolated to none. In rVV10, b is 11.95. PBEsol relaxed the atoms, keeping their symmetry, until no force passed 0.017 eV/Å, with rough real-space projectors and 5 k-points in the whole zone. Each method's energy is a single point on that structure, stretched to the method's own bulk lattice, on 9 k-points in PBEsol and as dense a mesh in the others. The runs have no spin. There is no spin–orbit, zero-point or thermal term. No reconstruction was tried, though some real faces and edges have one. The slab is a (01-19) vicinal face of 138 atoms, about 5 layers thick with its lowest 69 atoms held, whose terraces are 10.5 Å wide on average, between A and B steps in turn. It has one guest in each 8.1 Å along the steps. All sites share that cell and k-mesh, and the single points have a dipole correction.", "definitions": "The guest took the place of one Ru atom in the top layer: in the terrace's middle, in the step's edge, or in its foot, which is the lower terrace's first bare row. It was also added against the step, where the next row would begin, and in each sort of hollow in the terrace's middle. Those slabs have one more Ru atom, which is counted at the bulk metal's energy, as if it came from a kink. Deeper sites, kinks and pairs of guests weren't tried, and any of them may lie lower. The binding is the lowest energy in the terrace's middle less the lowest at the step, so a positive one means that the guest gathers at steps. The ratio of occupancies is the Boltzmann factor of that alone, for dilute guests in equilibrium. The change in the step's energy is for moving one guest from the terraces to each 8.1 Å of step. Distances are PBEsol's, with the edge and the terrace's plane taken at the unrelaxed sites, and neighbours' coordinates are along the step, across it towards the lower terrace, and up from the terrace. A change in the work function is from the clean slab's, is converged only to about 0.04 eV, and is left out where a run's density hadn't settled enough for that.", "known_errors": "This method missed our check against 30 observations of whether a guest gathers at steps, which asked it to beat always guessing steps. The sign of r²SCAN+rVV10's binding was right in 27 of the 29 that it was run on, and PBEsol's and RPBE's in 28 of 30, exactly as many as by that guess. Every wrong sign was that of a binding within about 0.06 eV of zero, and r²SCAN+rVV10's for Fe in Pt compared unlike magnetic states. The test is weak: only two of the observed guests stay on terraces, several were seen as rows and not as single atoms, and it doesn't test the binding's size. Those counts are for our usual k-mesh. On a denser one, r²SCAN+rVV10's binding of S on Cu(100) goes from just under zero to 0.02 eV, which makes that sign wrong too. The cell's size is the largest numerical error that we found. In PBEsol tests of guests on Cu, Mo and Ru, terraces about 1.5 times as wide moved the binding by 0.01 to 0.12 eV, which is 5 to 40% of those over 0.1 eV. From five to seven layers, that of Cu in Mo ranged from 0.30 to 0.35 eV. From five to eight, that of In in Cu fell from 0.13 to 0.09 eV, though on a denser k-mesh only from 0.11 to 0.10. Denser meshes moved four guests' bindings by at most 0.02 eV (17%), but that of S on a thinner slab of Cu(100) from 0.03 to 0.06 eV. For 40 guests on Cu and Ag that we chose for their sensitivity to the mesh, one 1.4 times as dense each way as our usual one moved the bindings by a median of 0.03 eV and by at most 0.05 eV, and those over 0.1 eV by 4 to 30%. On Al, a mesh 1.7 times as dense each way as our usual one moved them by up to 0.05 eV, which took that of Ag from 0.25 to 0.20 eV (20%). Relaxing in each method moved those of In and O on Cu, which have no spin, by under 0.01 eV (5%). In r²SCAN+rVV10 it lowered that of Mo in Cu, whose moment differs between methods, by 0.03 eV (19%). Randomly moved starts found no lower site in four cases.", "binding_to_the_step_eV": {"r²SCAN+rVV10": 0.12, "PBEsol": 0.16, "RPBE": 0.07}, "agreement": "The methods agree on its sign, and their range is 75% of their mean.", "energies_relative_to_that_in_the_terrace_eV": {"in the edge": {"r²SCAN+rVV10": -0.12, "PBEsol": -0.16, "RPBE": -0.07}, "in the foot": {"r²SCAN+rVV10": 0.42, "PBEsol": 0.42, "RPBE": 0.32}, "added against the step": {"r²SCAN+rVV10": 0.05, "PBEsol": 0.01, "RPBE": 0.12}, "added on the terrace": {"r²SCAN+rVV10": 1.26, "PBEsol": 1.22, "RPBE": 1.21}}, "lowest_at_the_step": {"r²SCAN+rVV10": "in the edge", "PBEsol": "in the edge", "RPBE": "in the edge"}, "check_of_the_k_mesh": "On the relaxations' mesh, which is about 1.5 times as coarse each way, PBEsol's binding changes by +23 meV (14%), and its energies relative to the terrace by up to 51 meV. The values' own mesh usually errs by much less.", "log10_of_the_ratio_of_the_best_step_site's_occupancy_to_the_best_terrace_site's": {"25 °C": {"r²SCAN+rVV10": 2.1, "PBEsol": 2.7, "RPBE": 1.2}, "200 °C": {"r²SCAN+rVV10": 1.3, "PBEsol": 1.7, "RPBE": 0.8}, "400 °C": {"r²SCAN+rVV10": 0.9, "PBEsol": 1.2, "RPBE": 0.5}}, "change_in_the_step's_energy_at_this_coverage_meV_per_ang": {"r²SCAN+rVV10": -15, "PBEsol": -20, "RPBE": -9}, "clean_A_and_B_steps_mean_energy_from_thicker_slabs_meV_per_ang": {"r²SCAN+rVV10": 229, "PBEsol": 230, "RPBE": 187}, "sites": [{"site": 1, "place": "in the terrace", "nearest_atoms": "3 Ru beneath the surface at 2.70 to 2.72 Å and 6 Ru of the terrace at 2.73 to 2.76 Å", "above_the_terrace's_plane_ang": 0.08, "energy_relative_to_that_in_the_terrace_eV": {"r²SCAN+rVV10": 0.0, "PBEsol": 0.0, "RPBE": 0.0}, "neighbours_from_the_guest_ang": ["Ru 0.00 -1.55 -2.22", "Ru 1.34 0.77 -2.24", "Ru -1.34 0.77 -2.24", "Ru 1.36 2.37 -0.18", "Ru -1.36 2.37 -0.18", "Ru 1.37 -2.36 -0.13", "Ru -1.37 -2.36 -0.13", "Ru 2.75 -0.01 -0.14", "Ru -2.75 -0.01 -0.14"]}, {"site": 2, "place": "in the edge", "nearest_atoms": "2 Ru beneath the surface at 2.62 Å, 2 Ru of the terrace at 2.66 Å, 2 Ru of the edge at 2.71 Å and 1 Ru of the foot at 2.72 Å", "beyond_the_edge_ang": -0.11, "above_the_edge_ang": -0.01, "energy_relative_to_that_in_the_terrace_eV": {"r²SCAN+rVV10": -0.12, "PBEsol": -0.16, "RPBE": -0.07}, "neighbours_from_the_guest_ang": ["Ru -1.34 -0.67 -2.15", "Ru 1.34 -0.67 -2.15", "Ru -1.38 -2.28 -0.06", "Ru 1.38 -2.28 -0.06", "Ru 2.70 0.01 -0.11", "Ru -2.70 0.01 -0.11", "Ru 0.00 1.70 -2.12"]}, {"site": 3, "place": "in the foot", "nearest_atoms": "1 Ru of the edge at 2.64 Å, 2 Ru of the terrace at 2.71 Å, 2 Ru of the foot at 2.72 Å and 5 Ru beneath the surface at 2.74 to 2.78 Å", "beyond_the_edge_ang": 1.61, "above_the_edge_ang": -1.97, "energy_relative_to_that_in_the_terrace_eV": {"r²SCAN+rVV10": 0.42, "PBEsol": 0.42, "RPBE": 0.32}, "neighbours_from_the_guest_ang": ["Ru 0.00 -1.79 1.94", "Ru 1.37 2.32 -0.21", "Ru -1.37 2.32 -0.21", "Ru 2.72 -0.03 -0.13", "Ru -2.72 -0.03 -0.13", "Ru 1.34 0.71 -2.28", "Ru -1.34 0.71 -2.28", "Ru -1.35 -2.39 -0.14", "Ru 1.35 -2.39 -0.14", "Ru 0.00 -1.59 -2.28"]}, {"site": 4, "place": "added against the step", "nearest_atoms": "2 Ru of the foot at 2.52 Å, 2 Ru of the edge at 2.64 Å and 1 Ru of the terrace at 2.64 Å", "beyond_the_edge_ang": 2.17, "above_the_edge_ang": -0.15, "energy_relative_to_that_in_the_terrace_eV": {"r²SCAN+rVV10": 0.05, "PBEsol": 0.01, "RPBE": 0.12}, "neighbours_from_the_guest_ang": ["Ru -1.39 -0.62 -2.01", "Ru 1.39 -0.62 -2.01", "Ru 0.00 1.75 -1.98", "Ru 1.34 -2.28 0.08", "Ru -1.34 -2.28 0.08"]}, {"site": 5, "place": "added on the terrace, in an hcp hollow", "nearest_atoms": "3 Ru of the terrace at 2.47 to 2.48 Å", "above_the_terrace's_plane_ang": 1.83, "energy_relative_to_that_in_the_terrace_eV": {"r²SCAN+rVV10": 1.26, "PBEsol": 1.22, "RPBE": 1.21}, "neighbours_from_the_guest_ang": ["Ru 1.40 0.80 -1.87", "Ru -1.40 0.80 -1.87", "Ru 0.00 -1.64 -1.86"]}, {"site": 6, "place": "added on the terrace, in an fcc hollow", "nearest_atoms": "3 Ru of the terrace at 2.49 to 2.50 Å", "above_the_terrace's_plane_ang": 1.86, "energy_above_this_place's_lowest_in_the_relaxations_eV": {"PBEsol": 0.15}}], "clean_slab_in_PBEsol": {"work_function_eV": 4.86, "atom_of_the_terrace": {"neighbours_within_3.1_ang": 9, "filled_d_states'_centre_relative_to_the_Fermi_level_eV": -2.71}, "atom_of_the_foot": {"neighbours_within_3.1_ang": 10, "filled_d_states'_centre_relative_to_the_Fermi_level_eV": -2.84}, "atom_of_the_edge": {"neighbours_within_3.1_ang": 7, "filled_d_states'_centre_relative_to_the_Fermi_level_eV": -2.55}}, "bulk_lattices_ang": {"r²SCAN+rVV10": {"a": 2.701, "c": 4.253}, "PBEsol": {"a": 2.687, "c": 4.235}, "RPBE": {"a": 2.728, "c": 4.299}}, "run_times": ["r²SCAN+rVV10 fit of a bulk lattice, in VASP (2 atoms): 517 s on 16 vCPUs (AMD EPYC).", "PBEsol fit of a bulk lattice, in VASP (2 atoms): 189 s on 16 vCPUs (AMD EPYC).", "RPBE fit of a bulk lattice, in VASP (2 atoms): 158 s on 16 vCPUs (AMD EPYC).", "PBEsol relaxation of a slab, in VASP, 10 runs (46 to 139 atoms): 730 to 2,931 s each on 32 vCPUs (AMD EPYC, Intel Xeon).", "PBEsol single point of a slab, in VASP, 10 runs (138 to 139 atoms): 1,896 to 4,052 s each on 32 vCPUs (AMD EPYC, Intel Xeon).", "r²SCAN+rVV10 single point of a slab, in VASP, 8 runs (138 to 139 atoms): 2,601 to 5,238 s each on 32 vCPUs (AMD EPYC, Intel Xeon).", "RPBE single point of a slab, in VASP, 8 runs (138 to 139 atoms): 2,100 to 3,134 s each on 32 vCPUs (AMD EPYC)."]}